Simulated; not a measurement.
{"formula": "Cs2TcO4", "space_group": "Pnma", "property": "magnetic ordering temperature, exchange couplings and magnons", "method": {"name": "r²SCAN fit to collinear orders' energies, with a classical Monte Carlo", "program": "The DFT code and UppASD 6.0.2", "known_error": "On insulators in our tests, it came within a quarter of the measured ordering temperature for 8 of 17, and was mostly too high."}, "notes": ["These values belong to the calculated collinear order, which may well not be the real one, and another order would have others.", "The couplings are from the energies of collinear orders, with the relaxed crystal held. 20 runs were made, in cells of up to 56 atoms. The k-meshes have 16 to 36 points.", "The model leaves out anisotropy, which can hold a collinear order against a small gain.", "The Curie–Weiss temperature is much rougher than an ordering temperature, and can have the wrong sign where couplings compete.", "A coupling's neighbours are the number of such pairs that an atom of its first site has, on average.", "With the same couplings, quantum spins S would have mean-field and Curie–Weiss temperatures (S + 1)/S times as large as these classical ones.", "The remaining notes are on the crystal's structure and ground state.", "r²SCAN can choose the wrong magnetic order, or give one to a crystal that really has none."], "caution": "Some of these results are doubtful; see the notes after them.", "values": {"neel_temperature_K": null, "mean_field_temperature_K": null, "curie_weiss_temperature_K": -2.4, "model_keeps_the_order": false, "magnon_bandwidth_meV": null, "mean_spins_with_what_they_induce_μB": {"Tc": 1.0}, "chief_couplings": [{"pair": "Tc–Tc", "distance_Å": 5.34, "neighbours": 2, "spins": "opposed", "J_meV": -0.24}, {"pair": "Tc–Tc", "distance_Å": 5.82, "neighbours": 2, "spins": "opposed", "J_meV": -0.2}, {"pair": "Tc–Tc", "distance_Å": 6.0, "neighbours": 2, "spins": "opposed", "J_meV": 0.12}, {"pair": "Tc–Tc", "distance_Å": 6.49, "neighbours": 2, "spins": "parallel", "J_meV": -0.1}, {"pair": "Tc–Tc", "distance_Å": 6.62, "neighbours": 4, "spins": "parallel", "J_meV": 0.03}, {"pair": "Tc–Tc", "distance_Å": 8.68, "neighbours": 2, "spins": "opposed", "J_meV": 0.0}, {"pair": "Tc–Tc", "distance_Å": 8.71, "neighbours": 4, "spins": "opposed", "J_meV": 0.03}]}, "structure": {"cell": {"a": 8.553, "b": 6.485, "c": 11.499}, "sites": [["Cs", "4c", 0.0072, 0.25, 0.2048], ["Cs", "4c", 0.3345, 0.25, 0.9128], ["Tc", "4c", 0.2755, 0.25, 0.5786], ["O", "4c", 0.1987, 0.25, 0.4353], ["O", "4c", 0.4801, 0.25, 0.5973], ["O", "8d", 0.2067, 0.0181, 0.6412]], "relaxed_in": "r²SCAN", "starting_structure": "a guess, made by putting other elements into another crystal's structure, and relaxing or resizing it with learned potentials"}, "ground_state": {"method": "r²SCAN", "program": "dft", "energy_above_hull_meV_per_atom": 0, "magnetic_order": "antiferromagnetic", "kind_of_order_is_decided_in_this_method": false}, "notes_on_the_results": {"notes": ["They are fitted to E = −Σ J e·e over pairs of unit vectors, so a positive J favours parallel spins. There are 8 couplings, out to 8.7 Å, which take in those of longer bonds. Of the couplings, 1 is too small to tell from none, and taken as none. The fit misses the energies by 0.00 meV per spin, where those energies span 0.83 meV per spin. One of the orders lies 0.13 meV per spin below the calculated order.", "All of one atom's couplings add up to: Tc +0.48 meV. In such a sum each counts as positive where it favours this order. In the model, parallel spins lie 0.55 meV per spin above this order, with the structure held.", "Cooled in UppASD, the model ends in a spiral or canted state, 0.16 meV per spin below this order. That gain is 39.4% of the cooled state's energy. In that state the Tc–Tc pairs at 5.34 Å that are opposed in this order have a mean cosine of −0.31, and the Tc–Tc pairs at 6.49 Å that are parallel in this order have a mean cosine of −0.81.", "In a classical Monte Carlo (UppASD) the cooled state orders at 1.4 K, against 3.1 K in mean field. Since that state isn't the collinear order that was calculated, neither of its temperatures is given as a value.", "The remaining notes are on the crystal's structure and ground state.", "The magnetic order is undecided, since the lowest states are too close to rank with confidence.", "Without a U, the gap in r²SCAN of a compound with moments on an open d shell can be several times too narrow."]}, "run_times": {"this_property": ["r²SCAN single point, 20 runs (spin-polarised): from 17 s to 37 s (both of those: 56 atoms, 16 k-points) on 16 vCPUs (Intel Xeon), summing to 8.6 min.", "UppASD, classical Heisenberg Monte Carlo temperature scan with the model's ground state (4 spins and 36 couplings per cell, supercells of some thousands of spins): 27 s on 16 vCPUs (AMD EPYC).", "Together these used 2.4 vCPU-hours."]}}